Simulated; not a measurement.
{"film": "amorphous In–Ga–Zn oxide (In:Ga:Zn = 4:1:1)", "defect": "an added O₂ molecule", "series": "O₂ molecules in amorphous In–Ga–Zn oxide (In:Ga:Zn = 4:1:1), from site to site", "method": "Plane-wave PAW DFT in our DFT code, at the one k-point (¼, ¼, ¼) and at the film's own fixed lattice. r²SCAN found the structures, with the middle of a smooth cutoff at 330 eV in the searches and then at 540 eV. HSE06, DD-PBE0 and HISS are single points at those structures, at 510 eV. DD-PBE0 has 1/ε∞ = 0.257 of exact exchange, by the film's calculated ε∞, and HISS is a double range-separated hybrid. An even number of electrons was relaxed without spin, and then tested for a lower magnetic state in r²SCAN, but not in the hybrids. \"HSE06, relaxed\" is no single point, but has each structure converged again in HSE06. At each charge DFT relaxed starting structures about the site. Where a first round of those gave a form of the wanted sort, with an even number of electrons, a learned potential proposed more. The lowest form of that sort was taken, which needn't be the lowest in the cell. Where hops were searched, it then settled, step by step, into any lower minimum that it reaches with its charge kept, either over less than 0.2 eV or, if that minimum is no hop away, by a way no higher than its lowest hop. The film wasn't annealed about it. The two added O stay bonded: as a molecule at 0, a superoxide at −1 and a peroxide at −2. Unlike other even forms, the molecule was relaxed with spin, as a triplet, and has to keep at least 1.4 of its spin of 2 on its own atoms. Two separate added O may lie lower, and so may the charge −4, as two oxide ions. The first starts lay within about 3.5 Å of the chosen O, and were followed wherever they relaxed to. No dispersion correction was added, which would lower a molecule's energy in the film. Its turning and rattling are treated as harmonic vibrations, which is crude in a wide void. A hop moves the defect by over 1.5 Å, or changes which anions are bonded to each other. It keeps its charge all the way, and in r²SCAN has a barrier back of at least 0.15 eV. Ways on which the charge leaves for a band weren't aimed at, and don't count. A hop may only cross the void that it's in, and leaving that can take several times as much, so the lowest doesn't show how mobile it is. It starts beside its cell's widest void, so the barriers to leaving that are probably higher than those between narrower places. Only the triplet's moves to other voids were aimed at, and at most sites only to those in which the molecule has at least 1.6 of its spin. That shuts out narrow voids, and any where it shares its spin with the film's O. A way counts if it keeps 1.4 at every minimum, though it may have less at a saddle. Splitting, or bonding to the film's O as a singlet, may be easier. A hop's barrier is r²SCAN's highest saddle over the start, with no zero-point energy or correction for images. Where it has several, those within 0.1 eV of that one were tested too, and some lower ones, as where its prefactor is large. Its rate adds the waiting time over any of them that lengthens the wait by a quarter or more in some method. An untested one may still be the slowest. A rate is along that one way, and counts no time in any minimum but the start. A hop's end may fall further. A single hop may be undone, so these aren't the activation energies of diffusion. Climbing-image nudged elastic bands (NEBs) ran towards the likeliest neighbouring minima. A saddle was sought at each hump, and any that converged was relaxed down both sides, until saddles, or NEBs with no hump, joined the two ends, or a few rounds had run. The lowest hops found are given, with each sort of end in turn. Rates are from harmonic transition-state theory with quantum modes and no thermal expansion, times Skodje and Truhlar's tunnelling factor for a parabolic barrier. A prefactor is one saddle's rate divided by exp(−barrier/kT), so it includes the zero-point energy, which the barrier leaves out. Every method's rate has r²SCAN's prefactor, in which any other mode within 15 cm⁻¹ of zero counts as 15. The modes are the whole cell's, at the lower cutoff. Structures and charges are r²SCAN's. A way that was still unjoined after a few rounds of NEBs was dropped, unless those put it under every joined hop, in which case more were run. In, Ga and Zn count as bonded to O, F or N within 2.65, 2.35 and 2.5 Å, and to Cl within 0.35 more. Two anions are bonded within 2.1 Å, or 2.3 with Cl. A metal's count of O leaves out an added O₂. Its bond to O is broken or made if it passes that length by 0.15 Å on both sides.", "film's_making": "The film is modelled by 7 cubic, periodic and stoichiometric cells of 174 atoms, with no surface and no hydrogen of their own. A learned potential cooled each from a melt, at 10 K/ps from 1,900 to 700 K, at no pressure. 1 more of this film's cells was dropped for beginning to crystallise. r²SCAN relaxed the cells to zero pressure, though a cube keeps a shear stress of about 1 GPa, and aged them: it put a vacancy (neutral, and +2) or a proton at each O, or a hydride beside each metal atom, relaxed, undid that and relaxed again, and kept any form that was over 0.04 eV lower with no O–O or metal–metal bond. A wider search can still find lower ones. A sputtered or ALD film isn't made so, and its structure may differ.", "known_errors": "At 14 sites of seven such defects in two compositions, r²SCAN's search was repeated with about twice the starts and paths. Two, of F and Cl in an O's place, found lower starts and hadn't ended. Of the others' 14 lowest barriers, eight stayed within 0.05 eV, and six fell, by 3 to 23%, so a lower hop is often missed. Converged again in cells four times as large, in r²SCAN at the lower cutoff, 13 barriers moved by 0.06 eV (root mean square; 4% of their mean), and one of them by about 20%. Another, which moves 26 atoms, didn't converge there. At the same structures, 94 r²SCAN barriers, none of them O₂'s, differed in VASP by 0.05 eV (root mean square; 4% of their mean), and the oxide ion's by 9%. Against the RPA at the same structures, 131 barriers of F, Cl, N₂ and the oxide ion differed by 8% in r²SCAN, 4% in HSE06, 5% in DD-PBE0 and 14% in HISS (root mean squares, over their mean of 1.3 eV). These defects' prefactors weren't tested, and nor was the harmonic approximation.", "lab_check": "We know of no measured barrier or rate that is surely this defect's, so these values are unchecked.", "cell": {"atoms": "In48 Ga12 Zn12 O102", "side_Å": 13.18, "film's_density_g/cm³": 6.37}, "site": "cell 3, site 86, an O that was chosen beside its cell's widest void", "charges": [{"charge": "0", "start": {"it_is": "a triplet O₂ molecule", "bonds": ["O–O at 1.211 Å"], "its_anions": [{"atom": "O", "its_metals_(and_how_many_O_each_has)": "none", "Bader_charge_e": -0.11, "spin": 0.87}, {"atom": "O", "its_metals_(and_how_many_O_each_has)": "none", "Bader_charge_e": -0.02, "spin": 0.95}]}, "other_charges'_lowest_forms,_with_electrons_at_the_conduction_edge": {"−1": {"away_Å": 3.9, "over_this_start,_with_that_move_but_no_barrier_eV": {"r²SCAN": -0.44, "HSE06": -0.75, "DD-PBE0": -1.09, "HISS": -1.46, "HSE06, relaxed": -0.82}}, "−2": {"away_Å": 3.8, "over_this_start,_with_that_move_but_no_barrier_eV": {"r²SCAN": -1.05, "HSE06": -1.53, "DD-PBE0": -2.2, "HISS": -2.68, "HSE06, relaxed": -1.6}}}, "search": "12 relaxations at neighbouring places, 2 NEBs and 2 saddles, some of which may be the same", "hops": [{"hop": "O₂ moves to another place", "its_move_Å": 3.49, "saddles_on_the_way": 2, "film's_change": {"furthest_move": "O by 3.80 Å", "move_over_0.5_Å": "2 O and 1 Zn", "bonds_broken": "1 Zn–O", "bonds_made": "1 Zn–O"}, "saddle": {"its_unstable_mode_moves_most": "O", "bonds": ["O–O at 1.232 Å"], "its_anions": [{"atom": "O", "its_metals_(and_how_many_O_each_has)": "In at 2.45 Å (4 O)", "Bader_charge_e": -0.14, "spin": 0.82}, {"atom": "O", "its_metals_(and_how_many_O_each_has)": "In at 2.64 Å (5 O)", "Bader_charge_e": -0.06, "spin": 0.9}], "moving_O's_metals": "In at 2.64 Å (5 O)", "atoms_within_3.5_Å_of_the_moving_O_xyz": "O 0.00 0.00 0.00; O -0.49 -0.01 1.13; O 1.29 1.91 0.66; O -2.16 -0.82 -0.84; Ga -2.27 1.05 -0.71; In -0.76 -2.45 -0.61; O 0.22 -2.35 1.23; O -0.90 2.08 -1.42; In 1.77 0.44 1.99; O 0.73 -2.02 -1.98; O -2.13 2.12 0.84; O 3.00 -0.79 0.76; Zn 2.43 -1.89 -0.94; In -0.34 3.21 0.35", "imaginary_wavenumber_cm⁻¹": 26}, "end": {"it_is": "a triplet O₂ molecule", "bonds": ["O–O at 1.221 Å"], "its_anions": [{"atom": "O", "its_metals_(and_how_many_O_each_has)": "Zn at 2.29 Å (4 O), In at 2.53 Å (5 O)", "Bader_charge_e": -0.15, "spin": 0.78}, {"atom": "O", "its_metals_(and_how_many_O_each_has)": "In at 2.43 Å (4 O)", "Bader_charge_e": -0.1, "spin": 0.84}]}, "end_over_the_start_eV": {"r²SCAN": 0.54, "HSE06": 0.68, "DD-PBE0": 0.68, "HISS": 0.69, "HSE06, relaxed": 0.65}, "barrier_eV": {"r²SCAN": 0.89, "HSE06": 1.0, "DD-PBE0": 1.0, "HISS": 1.06, "HSE06, relaxed": 0.98}, "barrier's_range_across_methods": {"eV": 0.17, "percent_of_their_mean": 17}, "zero-point_change_eV": 0.0, "rates": {"100 °C": {"prefactor_THz": 0.35, "log10_of_the_rate_per_second": {"r²SCAN": -0.5, "HSE06": -1.9, "DD-PBE0": -2.0, "HISS": -2.7, "HSE06, relaxed": -1.7}, "range_in_decades": 2.3}, "250 °C": {"prefactor_THz": 0.34, "log10_of_the_rate_per_second": {"r²SCAN": 2.9, "HSE06": 1.9, "DD-PBE0": 1.9, "HISS": 1.3, "HSE06, relaxed": 2.1}, "range_in_decades": 1.6}, "400 °C": {"prefactor_THz": 0.33, "log10_of_the_rate_per_second": {"r²SCAN": 4.8, "HSE06": 4.0, "DD-PBE0": 4.0, "HISS": 3.6, "HSE06, relaxed": 4.2}, "range_in_decades": 1.3}}}], "notes": ["In r²SCAN, HSE06, DD-PBE0, HISS and relaxed HSE06, another charge's lowest form lies under the top of every hop that was found, so it may sooner change its charge in a film that has free electrons. Doing so in place may take more."]}], "note_on_the_runs": "A run of rough relaxations has up to four, with the time of all and the steps of the longest.", "run_times": ["rough r²SCAN relaxations of a search, in our DFT code, 3 runs (176 atoms): 1,118 to 1,545 s each on 8 vCPUs (AMD EPYC).", "rough r²SCAN bands, with their saddles and descents, in our DFT code, 2 runs (176 atoms): 958 to 3,057 s each on 8 vCPUs (AMD EPYC, Intel Xeon).", "r²SCAN saddle search and single point, in our DFT code (176 atoms): 1,709 s on 16 vCPUs (AMD EPYC).", "single points in HSE06, DD-PBE0, HISS, with the search for lower states, in our DFT code, 2 runs (176 atoms): 321 to 343 s each on one H100.", "HSE06 saddle search and single point, in our DFT code (176 atoms): 122 s on one H100.", "r²SCAN relaxation and single point, in our DFT code (176 atoms): 829 s on 16 vCPUs (AMD EPYC).", "HSE06 relaxation and single point, in our DFT code (176 atoms): 116 s on one H100.", "the whole cell's rough r²SCAN force constants, by finite differences, in our DFT code, 2 runs (176 atoms): 353 to 414 s each on one H100."]}